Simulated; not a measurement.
{"formula": "Ca4InSi3", "space_group": "Pmm2", "property": "plasma frequency and Fermi velocity", "method": {"name": "r²SCAN", "program": "The DFT code and BoltzTraP2 26.3.1", "known_error": "In our tests on 28 metals, its plasma frequencies missed the measured ones by 13% in the median and were mostly too high, most of all in the magnets Fe and FeSn, at 1.7 and 2.6 times the measured."}, "notes": ["BoltzTraP2 interpolated the bands from 448 irreducible k-points. The sums over the Fermi surface are at 300 K, without spin–orbit coupling. The plasma frequency is Drude's, unscreened. All electrons are taken to have one mean free path λ, which isn't calculated. Correlations that make electrons heavier are left out."], "structure": {"cell": {"a": 4.109, "b": 4.553, "c": 10.951}, "sites": [["Ca", "1a", 0, 0, 0], ["Ca", "1b", 0, 0.5, 0.4819], ["Ca", "1c", 0.5, 0, 0.264], ["Ca", "1d", 0.5, 0.5, 0.7719], ["In", "1a", 0, 0, 0.6992], ["Si", "1b", 0, 0.5, 0.1945], ["Si", "1c", 0.5, 0, 0.5455], ["Si", "1d", 0.5, 0.5, 0.0644]], "relaxed_in": "r²SCAN", "starting_structure": "a guess, made by putting other elements into a known structure and scaling its cell"}, "values": {"plasma_frequency_eV": 2.45, "rms_fermi_velocity_1e5_m_per_s": 5.75, "resistivity_times_mean_free_path_1e-16_ohm_m2": 48.5, "lowest_plasma_frequency_eV": 0.58, "highest_plasma_frequency_eV": 3.42, "resistivity_times_mean_free_path_along_best_axis_1e-16_ohm_m2": 23.9, "resistivity_times_mean_free_path_along_worst_axis_1e-16_ohm_m2": 642}, "ground_state": {"method": "r²SCAN", "program": "dft", "energy_above_hull_meV_per_atom": 32, "magnetic_order": "none"}, "notes_on_the_results": {"notes": ["The plasma frequency is 3.42 eV along b, 2.45 along a and 0.58 along c, with a root mean square of 2.45. On their own k-mesh, these sums have 0.18 states per eV and atom at the Fermi level.", "The resistivity times λ is 23.9 × 10⁻¹⁶ Ω m² along b, 54.1 along a and 642 along c, with a harmonic mean of 48.5."]}, "run_times": {"this_property": ["r²SCAN single point with band energies (8 atoms, 240 k-points, bands at 72 k-points): 26 s on 4 vCPUs (AMD EPYC).", "r²SCAN single point with band energies, 4 runs (8 atoms, 240 k-points): from 7 s (bands at 320 k-points) to 14 s (bands at 448 k-points) on 16 vCPUs (AMD EPYC), summing to 40 s.", "BoltzTraP2, band interpolation and Boltzmann transport, 3 runs (8 atoms, 5 bands): from 3 s (72 irreducible k-points) to 4 s (448 irreducible k-points) on 4 vCPUs (AMD EPYC), summing to 10 s.", "Together these used 13 vCPU-minutes."]}}